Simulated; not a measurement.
{"formula": "V15Al", "space_group": "Pm-3m", "property": "orbital make-up of the electronic states", "method": {"name": "r²SCAN, with Löwdin's projections of the states", "program": "our DFT code", "known_error": "In our tests on 61 crystals, our DFT code and VASP agreed within 0.05 eV on a centre and 1 point on a share nine times in ten, but another choice of orbitals often changes a share by 10 to 60% of itself, and typically moves a centre by 0.1 eV, or by 0.3 for an early metal's d and 0.7 for a metal's p."}, "notes": ["Our DFT code projects the states on free atoms' orbitals, made orthogonal by Löwdin's method, and our own script averages over energy, so counts and shares are approximate.", "A shell's centre is the mean energy of the middle 80% of its filled states, over all its element's atoms, and its marks are the means around their 10% and 90% points. Its count includes its share of the bonds, so a formally empty shell has one too.", "Energies are from the Fermi level, and states are counted down to −17 eV. A shell may have gaps between its marks, so its centre is a mean and needn't be a level. Weight in a distant band can pull a mark far out, and the centre too.", "Densities of states are of both spins, and are converged to about 5%, except beside narrow peaks and in dips. Those at the Fermi level are averaged over about 0.1 eV, so beside a steep edge they take in its tail.", "The rest of the states lies in shells that aren't named, such as most elements' outer s, or in no orbital, as between the atoms. Most metals' empty p shells aren't projected on, so their neighbours' counts and shares take in part of that weight."], "caution": "The crystal's structure or ground state is in some doubt; see the notes after the results.", "structure": {"cell": {"a": 6.005}, "sites": [["V", "1a", 0, 0, 0], ["V", "3c", 0, 0.5, 0.5], ["V", "3d", 0.5, 0, 0], ["V", "8g", 0.2435, 0.2435, 0.2435], ["Al", "1b", 0.5, 0.5, 0.5]], "relaxed_in": "r²SCAN", "starting_structure": "a guess, made by putting other elements into another crystal's structure, and relaxing or resizing it with learned potentials"}, "values": {"filled_shells": {"V 3d": {"electrons_per_atom": 4.0, "centre_eV": -1.42, "lower_mark_eV": -3.0, "upper_mark_eV": -0.3}, "Al 3p": {"electrons_per_atom": 2.7, "centre_eV": -2.74, "lower_mark_eV": -4.8, "upper_mark_eV": -0.7}}, "states_at_the_fermi_level_per_eV_per_atom": 1.01, "mean_states_per_eV_per_atom_in_ranges_from_the_fermi_level": {"−1.5 to 0 eV": 1.64, "−0.3 to 0 eV": 1.34, "0 to 0.3 eV": 1.03, "0 to 1.5 eV": 0.8}, "shares_at_the_fermi_level_percent": {"V 3d": 84, "Al 3p": 2, "the rest": 14}, "states_at_the_fermi_level_per_eV_per_atom_of_its_element": {"V 3d": 0.9, "Al 3p": 0.37}}, "ground_state": {"method": "r²SCAN", "program": "our DFT code", "energy_above_hull_meV_per_atom": 17, "magnetic_order": "antiferromagnetic", "kind_of_order_is_decided_in_this_method": false}, "notes_on_the_results": {"notes": ["Within 1.5 eV of the Fermi level the density of states, per eV and atom and averaged over about 0.1 eV, is highest (1.98) at −1.20 eV. It stays above half of that from −1.68 to +0.03 eV, which reaches beyond those 1.5 eV. Within 1.5 eV of the Fermi level it is lowest (0.53) at +1.05 eV.", "The remaining notes are on the crystal's structure and ground state.", "The magnetic order is undecided, since the lowest states are too close to rank with confidence. DFT often gives a metal weak moments that the real one lacks, so this one's may not be real.", "In its magnetic order, a distortion strains the crystal by up to 0.8% and shifts atoms by up to 0.02 Å, which is averaged out in the structure that is given."]}, "run_times": {"this_property": ["Our DFT code, r²SCAN single point with density of states (32 atoms, 5×5×5 k-mesh, 10×10×10 k-mesh for the density of states, spin-polarised): 2.8 min on 16 vCPUs (AMD EPYC)."]}}